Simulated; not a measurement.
{"formula": "GaCrTe3", "space_group": "Pnma", "property": "orbital make-up of the electronic states", "method": {"name": "r²SCAN+rVV10, with Löwdin's projections of the states", "program": "our DFT code", "known_error": "In our tests on 61 crystals, our DFT code and VASP agreed within 0.05 eV on a centre and 1 point on a share nine times in ten, but another choice of orbitals often changes a share by 10 to 60% of itself, and typically moves a centre by 0.1 eV, or by 0.3 for an early metal's d and 0.7 for a metal's p."}, "notes": ["Our DFT code projects the states on free atoms' orbitals, made orthogonal by Löwdin's method, and our own script averages over energy, so counts and shares are approximate.", "A shell's centre is the mean energy of the middle 80% of its filled states, over all its element's atoms, and its marks are the means around their 10% and 90% points. Its count includes its share of the bonds, so a formally empty shell has one too.", "Energies are from the valence-band top, and states are counted down to −17 eV. A shell may have gaps between its marks, so its centre is a mean and needn't be a level. Weight in a distant band can pull a mark far out, and the centre too.", "The shares of the highest filled and the lowest empty state are means over any states that are degenerate with them. Those within 0.3 eV can differ, since a flatter band nearby can outweigh that state.", "The rest of the states lies in shells that aren't named, such as most elements' outer s, or in no orbital, as between the atoms. Most metals' empty p shells aren't projected on, so their neighbours' counts and shares take in part of that weight.", "These states are calculated without spin–orbit coupling, which would split Te 5p, and could mix or swap the make-up of the band edges.", "The remaining notes are on the crystal's structure and ground state.", "The ground state's band edges weren't searched for again with spin–orbit coupling, so its gap with that may be too wide. The ground state's two gaps alone don't show whether spin–orbit coupling has inverted the bands.", "Without a U, the gap in r²SCAN+rVV10 of a compound with moments on an open d shell can be several times too narrow.", "With spin–orbit coupling a gap in r²SCAN+rVV10 is usually too narrow, unless the bands are inverted, so it needn't be nearer the real one than the gap without.", "r²SCAN+rVV10 can choose the wrong magnetic order, or give one to a crystal that really has none."], "caution": "The crystal's structure or ground state is in some doubt; see the notes after the results.", "values": {"filled_shells": {"Ga 4s": {"electrons_per_atom": 1.1, "centre_eV": -7.36, "lower_mark_eV": -12.1, "upper_mark_eV": -4.1}, "Ga 4p": {"electrons_per_atom": 1.9, "centre_eV": null, "lower_mark_eV": null, "upper_mark_eV": -1.8}, "Cr 3d": {"electrons_per_atom": 4.8, "centre_eV": -2.28, "lower_mark_eV": -4.0, "upper_mark_eV": -1.4}, "Te 5s": {"electrons_per_atom": 1.7, "centre_eV": -11.21, "lower_mark_eV": -12.3, "upper_mark_eV": -7.2}, "Te 5p": {"electrons_per_atom": 4.3, "centre_eV": -2.71, "lower_mark_eV": -5.2, "upper_mark_eV": -1.0}}, "shares_within_0.3_eV_of_the_valence_band_top_percent": {"Te 5p": 90, "Cr 3d": 4, "Ga 4p": 1, "Te 5s": 1, "the rest": 3}, "shares_within_0.3_eV_of_the_conduction_band_bottom_percent": {"Cr 3d": 46, "Te 5p": 35, "Te 5s": 7, "Ga 4s": 5, "Ga 4p": 4, "the rest": 3}, "shares_of_the_highest_filled_state_percent": {"Te 5p": 91, "Ga 4p": 2, "Ga 4s": 2, "Te 5s": 1, "the rest": 3}, "shares_of_the_lowest_empty_state_percent": {"Cr 3d": 43, "Te 5p": 35, "Ga 4s": 11, "Te 5s": 6, "Ga 4p": 1, "the rest": 4}, "other_spins_edge_below_the_valence_band_top_eV": 0.12, "other_spins_edge_above_the_conduction_band_bottom_eV": 0.56, "top_and_bottom_have_opposite_spins": false}, "structure": {"cell": {"a": 10.938, "b": 4.053, "c": 13.34}, "sites": [["Ga", "4c", 0.2285, 0.25, 0.2052], ["Cr", "4c", 0.404, 0.25, 0.8883], ["Te", "4c", 0.2692, 0.25, 0.3961], ["Te", "4c", 0.4187, 0.25, 0.6764], ["Te", "4c", 0.4268, 0.25, 0.0942]], "relaxed_in": "r²SCAN+rVV10", "starting_structure": "a guess, made by putting other elements into another crystal's structure, and relaxing or resizing it with learned potentials"}, "ground_state": {"method": "r²SCAN+rVV10", "program": "our DFT code", "energy_above_hull_meV_per_atom": 0, "magnetic_order": "ferromagnetic", "kind_of_order_is_decided_in_this_method": false}, "notes_on_the_results": {"notes": ["Part of Ga 4p lies far down, among the s bands, which pull its lower mark down to −11.5 eV, and can pull its centre too, which comes out at −5.25 eV, so neither is given as a value.", "The remaining notes are on the crystal's structure and ground state.", "The magnetic order is undecided, since the lowest states are too close to rank with confidence.", "The gap depends on the order: in r²SCAN+rVV10 and on the same k-points, another state, with opposed spins and no net moment, has a gap that is 0.12 eV wider."]}, "run_times": {"this_property": ["Our DFT code, r²SCAN+rVV10 single point with density of states (20 atoms, 63 k-points, 350-point k-mesh for the density of states, spin-polarised): 2.4 min on 16 vCPUs (AMD EPYC)."]}}